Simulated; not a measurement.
{"reaction": "SiHCl3 + CH3CH2OH → SiCl3OCH2CH3 + H2", "what": "Protolysis in the gas: the CH3CH2O of CH3CH2OH takes the place of H on Si, and that leaves with its H.", "about": "One reaction of two uncharged molecules in the gas. The first is a precursor for atomic layer or chemical vapour deposition, a fragment of one or the product of its earlier exchanges, and the other a co-reactant, etchant, by-product or radical that it may meet. Such reactions run where doses overlap, and are only analogues of those on a surface. The reaction was listed by rule, so the same pair may react faster in another way, and its molecules may never have been made. Each is taken as a monomer, though some, such as BH3 and many of Al's, dimerise. Formulas show which atoms are joined, and no multiple bonds.", "method": {"program": "PySCF 2.15.1, in Gaussian basis sets with density fitting. Elements beyond Kr have scalar-relativistic core potentials, and lighter ones no relativity.", "search": "The learned potential OrbMol-v2 searched each molecule's shapes, conformers and spins. It sought the path from random guesses with the bonds half made, and by drawing the free molecules together, and followed each saddle down on both sides. Isomers of one complex are taken to interconvert freely.", "structures": "The lowest few forms of each molecule and the lowest path's saddles were relaxed in ωB97X-D3(BJ), in def2-TZVP with def2-SVP on C and H. So were that path's intermediates, and the reactants' complex and the deepest one where the potential binds them by over 34 kJ/mol, in one whole spin. That functional also gave the harmonic vibrations (by finite differences), the dipoles, the Mayer bond orders and the Hirshfeld charges, whose free atoms are spherical, spin-restricted Hartree–Fock ones.", "energies": "Single points on those structures in def2-TZVPD, with no counterpoise correction. ωB97M-V is the main method, and each molecule has the spin that is lowest in it. Open shells are unrestricted, and so is a singlet saddle, pair's complex or molecule with a partly filled d shell, where ωB97X-D3(BJ) finds that lower. Those states were tested for stability only in that functional, from which the others start. The d⁰ molecules of Cr, Ru and Os were tested too, unless a doubt says otherwise, but are taken as open shells only where all four functionals prefer that by 8 kJ/mol or more, since exact exchange favours it. Other singlet molecules are restricted and untested. r²SCAN has no exact exchange, and usually puts barriers too low. Spin–orbit coupling is left out, but for the levels of free O, OH and halogen atoms, which are from separate first-order PBE0 runs in our DFT code.", "CCSD(T)": "On restricted Hartree–Fock orbitals with a frozen core, in def2-TZVPP, plus MP2's change on going to def2-QZVPP. It isn't extrapolated to a complete basis. Transition metals' outer s and p shells, and the d shells of Ga to Br and In to I, are correlated in these valence bases with no counterpoise correction, which overbinds their saddles and complexes (by up to 26 kJ/mol, or 39%, in a few tests in MP2).", "thermal_terms": "Ideal gases at 1 bar, of rigid rotors with unscaled harmonic vibrations, each in one conformer. The entropy of modes under about 100 cm⁻¹ is damped by Grimme's formula. All the methods share these terms.", "rates": "Transition-state theory from the free reactants over each saddle, with Eckart's tunnelling. That is in series with their meeting, as hard spheres 5 Å across, and with the products' parting, by detailed balance with such a meeting (or for a single product, with its falling apart at kT/h). They're forward rates, in the limit of high pressure, with any complex in a steady state. An error of 10 kJ/mol changes one eightfold at 300 °C. The shared entropies' error can be tenfold too, and isn't in the spread."}, "known_errors": ["Against measurements on small molecules, ωB97M-V missed three of our five marks. Its reaction enthalpies are off by 7 kJ/mol on average (8%) in 27 cases with no transition metal, which passed, and by 20 (24%) in 14 with one, which missed. Its 16 rates of abstraction are off threefold on average, which passed. Its 12 other rates are off twentyfold, and their changes between like cases by 106%, which missed. The worst are its only two of transition metals: Ti(NMe2)4 with NH3 is ten million times too slow, for no known reason, and Fe(CO)4 with H2, which changes spin, 20,000 times too fast. Its 20 activation energies are off by 7 kJ/mol (42%), which missed. In that order CCSD(T), which lacks that Ti case, is off by 6%, 16%, elevenfold, eightfold and 21%. Four more cases have no calculated rate. Nearly all the rates are of silanes and germanes, and none is of Mo, W, Ru, Rh or Ir, nor of an exchange between centres, a silylation, an addition to an oxo or a transfer of O.", "In 47 random cases with a rate, most of them small, a separate search from other random starts gave one over ten times higher in 1 (2%), by 300,000 times, and over ten times lower in 2.", "DFT refines only the potential's lowest saddle for a stage, unless that fails. "], "molecules": {"SiHCl3": {"spin": "singlet", "reacting_bonds": ["Si–H 1.47 Å, order 0.94"], "charges_e": ["Si +0.35"], "dipole_D": 0.83, "symmetry_number": 3}, "CH3CH2OH": {"spin": "singlet", "reacting_bonds": ["H–O 0.96 Å, order 0.98"], "dipole_D": 1.66, "symmetry_number": 1}, "SiCl3OCH2CH3": {"spin": "singlet", "reacting_bonds": ["Si–O 1.61 Å, order 1.30"], "charges_e": ["Si +0.40"], "dipole_D": 2.22, "symmetry_number": 1}, "H2": {"spin": "singlet", "reacting_bonds": ["H–H 0.76 Å, order 1.00"], "dipole_D": 0.0, "symmetry_number": 2}}, "reaction_enthalpy_at_298_K_kJ_mol": {"ωB97M-V": -108.5, "PW6B95-D3(BJ)": -106.1, "PBE0-D3(BJ)": -99.9, "r²SCAN-D4": -112.6, "CCSD(T)": -108.3, "range": "12.7 kJ/mol, 12% of their mean size", "signs": "agree"}, "of_which_zero_point_kJ_mol": -18.8, "reaction_entropy_at_298_K_J_mol_K": -45.3, "ωB97M-V_reaction_free_energy_at_1_bar_kJ_mol": {"100 °C": -90.9, "200 °C": -85.8, "300 °C": -80.9, "400 °C": -76.0}, "paths": [{"whole_spin": "singlet", "tries": 264, "path": "The lowest found. A lower one may exist.", "stages": [{"saddle_between": "the reactants' complex and the products' complex, by descents in DFT", "imaginary_mode_cm-1": "1363i", "enthalpy_over_the_free_reactants_at_298_K_kJ_mol": {"ωB97M-V": 108.7, "PW6B95-D3(BJ)": 107.6, "PBE0-D3(BJ)": 101.1, "r²SCAN-D4": 95.5, "CCSD(T)": 117.5, "range": "22.0 kJ/mol, 21% of their mean size", "signs": "agree"}, "of_which_zero_point_kJ_mol": -5.6, "entropy_at_298_K_J_mol_K": -170.8, "parting": ["Si–H 1.69 Å, order 0.57", "H–O 1.15 Å, order 0.46"], "forming": ["Si–O 1.77 Å, order 0.82", "H–H 1.11 Å, order 0.37"], "other_bonds_between_the_two": ["Si–H 1.87 Å, order 0.19"], "charge_on_the_first_reactants_atoms_e": -0.18, "structure_Å": "Cl 0.00 0.00 0.00; Si 0.44 1.99 -0.17; H 1.70 1.58 -1.22; Cl -1.30 2.77 0.72; Cl 1.83 2.75 1.14; C 0.37 5.30 -1.41; H -0.08 6.25 -1.71; H 1.42 5.30 -1.74; H 0.35 5.24 -0.31; C -0.40 4.15 -2.03; H -1.44 4.11 -1.68; H -0.40 4.19 -3.13; O 0.19 2.87 -1.68; H 1.20 2.35 -1.84"}]}], "rates": {"°C": [100, 200, 300, 400], "log10_rate_constant_cm3_per_molecule_and_s": {"ωB97M-V": [-30.0, -27.0, -24.9, -23.4], "PW6B95-D3(BJ)": [-29.9, -26.8, -24.8, -23.3], "PBE0-D3(BJ)": [-28.9, -26.1, -24.2, -22.8], "r²SCAN-D4": [-28.2, -25.5, -23.7, -22.4], "CCSD(T)": [-31.2, -27.9, -25.7, -24.1], "range": [3.0, 2.4, 2.0, 1.7]}, "ωB97M-V_log10_chance_per_collision": [-20.6, -17.6, -15.6, -14.1], "ωB97M-V_limited_at_300_°C_by": "a saddle", "ωB97M-V_tunnelling_factor_at_the_highest_saddle": [4.4, 2.3, 1.7, 1.5]}, "run_times": ["search over shapes, conformers and spins, with the learned potential OrbMol-v2, 4 runs (2 to 12 atoms): 12 to 25 s each on 4 vCPUs (AMD EPYC, Intel Xeon).", "ωB97X-D3(BJ) relaxations and vibrations, and single points in four functionals, in PySCF, 2 runs (5 to 12 atoms): 83 to 612 s each on 8 vCPUs (AMD EPYC, Intel Xeon).", "ωB97X-D3(BJ) relaxations and vibrations, and single points in four functionals, in PySCF, 2 runs (2 to 9 atoms): 8 to 112 s each on 4 vCPUs (AMD EPYC, Intel Xeon).", "search for a reaction's path, with the learned potential OrbMol-v2, 2 runs (14 atoms): 340 to 603 s each on 16 vCPUs (AMD EPYC).", "ωB97X-D3(BJ) saddle search and vibrations, and single points in four functionals, in PySCF (14 atoms): 1,634 s on 8 vCPUs (AMD EPYC).", "CCSD(T) in a triple-zeta basis, and MP2 in that and a quadruple-zeta one, in PySCF, 2 runs (12 to 14 atoms): 1,511 to 2,369 s each on 16 vCPUs (AMD EPYC).", "CCSD(T) in a triple-zeta basis, and MP2 in that and a quadruple-zeta one, in PySCF, 3 runs (2 to 9 atoms): 4 to 143 s each on 4 vCPUs (AMD EPYC, Intel Xeon)."]}